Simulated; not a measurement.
{"material": "I4/mmm Na₂HgO₂(110) on P-4m2 InGaAs₂(100) [zincblende (110)]", "family": "junctions of semiconductors and insulators", "design": {"substrate": "InGaAs2", "film": "Na2HgO2", "fit": 1}, "method": "One abrupt interface between two stoichiometric slabs in vacuum, at 0 K, with the film strained to the substrate. Indices are on the axes of each space group's standard setting. Each crystal was relaxed beforehand in r²SCAN+rVV10 in VASP. The learned potential PET-MAD ranked its faces and endings, and with D3 chose the arrangement, and but for magnetic metals and some other magnets set the film's thinning and inner displacements and each slab's far face, which DFT holds as they are. r²SCAN+rVV10 in our DFT code (PAW, 480 eV, dipole correction) relaxed up to 6 Å on each side of the interface, and the same atoms of each slab alone, for up to three pairs of endings. The values are those of the pair with the highest work of separation less the cost of its two cuts, which is the potential's less what the bare slabs gain in DFT. Band edges are those of the unstrained bulk crystals in HSE06, plus any spin–orbit shift from r²SCAN in VASP, lined up by the atoms' potentials in each slab's middle, and followed to the interface along any field there.", "check_against_measurements": {"summary": "The valence offsets were compared with published measurements on 103 pairs, whatever face was measured, and the conduction offsets on 40, many of them derived from measured gaps. They were 0.91 and 0.93 eV off (root mean square). Half of the valence offsets were within 0.38 eV, but 19 missed by over 1 eV, and the worst by 3.9 eV. Sorted afterwards, those with a face that is said to be made neutral by a partly filled plane, or with a warning of a field, did no better than predicting no change, and those with a gap of over 6 eV were about 1.2 eV off. The work and the dipole are unchecked. About a fifth of the library was added after this comparison: most of its magnets, ordered alloys and semimetals, every crystal of over 24 atoms, and those with Pr, Nd or a noble gas.", "properties": {"valence offset": {"bar": "missed, with a mean error in a change of 0.92 eV, against a bar of 0.35 and 1.76 for predicting no change", "least_change_taken_as_resolved": "0.95 eV"}, "conduction offset": {"bar": "missed, with a mean error in a change of 0.70 eV, against a bar of 0.35 and 1.42 for predicting no change", "least_change_taken_as_resolved": "0.95 eV"}}}, "known_limit": "Our DFT code often warns that a k-mesh, which is shifted off Γ, lacks the crystal's symmetry. For 107 bulk crystals with that warning, the HSE06 gaps were within 0.1 eV of VASP's. Its effect on the slabs is untested.", "warnings": ["Under this face, InGaAs₂'s ordered cell has planes with unlike shares of In and Ga, where a random alloy's are alike. So its bare levels and the values belong to this ordering and ending, and needn't be the alloy's.", "InGaAs₂ is a small ordered cell, which stands for a crystal whose mixed atoms are usually disordered. Its gap and band edges may differ from a random one's by a few tenths of an eV.", "Nothing tests how far the two crystals would react in time, or whether this interface could be grown. Other faces, endings or oxygen contents can give very different values."], "substrate": {"formula": "InGaAs2", "space_group": "P-4m2", "lattice_lengths_A": [4.129, 4.129, 5.929], "face": "(100)", "cells_in_the_ending": 1, "outer_planes_before_relaxing": "InAs, GaAs at 2.1 Å", "on_the_relaxed_bare_face": "each element's outermost atom lies at a depth of 0.0 Å for As, 0.6 Å for In and 2.2 Å for Ga", "hse06_gap_eV": 0.56, "r2scan_rvv10_gap_without_spin_orbit_coupling_eV": 0.33, "spin_orbit_coupling_included": true, "bare_ionisation_energy_eV": 4.94, "bare_electron_affinity_eV": 4.38}, "film": {"formula": "Na2HgO2", "space_group": "I4/mmm", "lattice_lengths_A": [3.349, 3.349, 13.312], "face": "(110)", "cells_in_the_ending": 1, "outer_planes_before_relaxing": "Na₂HgO₂, Na₂HgO₂ at 2.4 Å", "on_the_relaxed_bare_face": "each element's outermost atom lies at a depth of 0.0 Å for Hg, 0.0 Å for O and 0.1 Å for Na", "note": "The lattice lengths are the unstrained crystal's, and the bare levels the strained film's.", "hse06_gap_eV": 2.79, "r2scan_rvv10_gap_without_spin_orbit_coupling_eV": 1.97, "spin_orbit_coupling_included": true, "bare_ionisation_energy_eV": 5.69, "bare_electron_affinity_eV": 2.9}, "fit": "3 cells of Na₂HgO₂(110) on 4 of InGaAs₂(100), with [1-1-1] along [011], in 97.9 Å² and 216 atoms; the film is strained by +2.5% and +1.0% in the plane and −1.0% along its normal", "values": {"valence_offset_eV": -2.23, "conduction_offset_eV": 0.01, "work_of_separation_J_per_m2": 0.49, "shortest_distance_across_A": 2.18, "interface_dipole_eV": -1.48, "alignment": "between types I and II, as the two conduction edges are nearly level"}, "standard_errors": {"valence_offset_eV": 0.02, "conduction_offset_eV": 0.02, "interface_dipole_eV": 0.14, "shortest_distance_across_A": 0.14}, "definitions": {"valence_offset_eV": "The film's valence edge less the substrate's.", "conduction_offset_eV": "The film's conduction edge less the substrate's.", "work_of_separation_J_per_m2": "The energy to part the interface into two relaxed slabs, with the film still strained.", "shortest_distance_across_A": "The shortest distance between an atom of the substrate and one of the film.", "interface_dipole_eV": "How far joining raises the film's levels against the substrate's, from where a common vacuum level puts them.", "standard_errors": "Rough allowances for tied endings, a field in a slab, charge in r²SCAN's bands or a semimetal's gap on the k-mesh. They aren't statistical, and leave out the method's own error."}, "search": ["the learned potential PET-MAD, with D3's dispersion, relaxed 32 placings of 2 pairs of endings, and has a work of separation of 0.54 J/m² for this one", "InGaAs₂ ends, before relaxing and in one cell of its face, in InAs, GaAs at 2.1 Å", "Na₂HgO₂ ends, before relaxing and in one cell of its face, in Na₂HgO₂, Na₂HgO₂ at 2.4 Å", "InGaAs₂'s indices are on its ordered cell's axes, and its (100) is the (110) face of its parent zincblende"], "other_endings": ["in the same DFT with InGaAs₂ ending in GaAs, InAs at 2.1 Å, which ranks 0.00 J/m² behind: valence offset −2.26 eV, conduction offset −0.03 eV, dipole −1.75 eV and work of separation 0.48 J/m², with a bare ionisation energy of 5.18 eV for InGaAs₂ and O–Ga nearest across (its joined cell's furthest atom, of O, moved 1.65 Å; less sure, for a rearranged joined cell)", "another pair of endings ties with the first, in this ranking or in the potential's alone, so its values could have come first"], "bonding": "shortest distance across 2.18 Å (O–In, the film's atom first); contacts within 1.17 times their covalent radii and 0.7 Å of both atoms' shortest: O–In 2.0 per nm² at 2.18–2.24 Å, Na–As 4.1 per nm² at 2.84–3.26 Å", "structure": {"cell_A": [[4.129, 5.929, 0.0], [-12.386, 5.929, 0.0], [0.0, 0.0, 56.0]], "symbols": "Ga As In As Ga As In As Ga As In As Ga As In As Ga As In As Ga As In As Ga As In As Ga As In As Ga As In As Ga As In As Ga As In As Ga As In As Ga As In As Ga As In As Ga As In As Ga As In As Ga As In As Ga As In As Ga As In As Ga As In As Ga As In As Ga As In As Ga As In As Ga As In As Na Na Hg O O Na Na Hg O O Na Na Hg O O Na Na Hg O O Na Na Hg O O Na Na Hg O O Na Na Hg O O Na Na Hg O O Na Na Hg O O Na Na Hg O O Na Na Hg O O Na Na Hg O O Na Na Hg O O Na Na Hg O O Na Na Hg O O Na Na Hg O O Na Na Hg O O Na Na Hg O O Na Na Hg O O Na Na Hg O O Na Na Hg O O Na Na Hg O O Na Na Hg O O Na Na Hg O O", "substrate_atoms": 96, "positions_from_the_learned_potential_A": [[-6.2, 8.5, 7.55], [-8.26, 7.4, 6.78], [-8.26, 5.96, 9.01], [-6.19, 10.27, 9.21], [-6.19, 8.87, 11.25], [-8.26, 7.49, 11.18], [-8.26, 5.93, 13.28], [-6.19, 10.26, 13.28], [-6.19, 8.89, 15.35], [-8.26, 7.53, 15.35], [-8.26, 5.93, 17.41], [-6.19, 10.26, 17.41], [-6.19, 8.89, 19.48], [-8.26, 7.53, 19.48], [-8.26, 5.93, 21.54], [-6.19, 10.26, 21.54], [-6.19, 8.89, 23.6], [-8.26, 7.53, 23.6], [-8.26, 5.93, 25.7], [-6.2, 10.25, 25.65], [-6.27, 8.94, 27.74], [-8.27, 7.49, 27.8], [-8.38, 5.76, 29.81], [-6.28, 10.07, 29.86], [-2.07, 8.5, 7.55], [-4.13, 7.4, 6.78], [-4.13, 5.96, 9.01], [-6.19, 4.35, 9.21], [-2.06, 8.87, 11.25], [-4.13, 7.49, 11.18], [-4.13, 5.93, 13.28], [-6.19, 4.33, 13.28], [-6.19, 2.96, 15.35], [-4.13, 7.53, 15.35], [-4.13, 5.93, 17.41], [-6.19, 4.33, 17.41], [-6.19, 2.96, 19.48], [-4.13, 7.53, 19.48], [-4.13, 5.93, 21.54], [-6.19, 4.33, 21.54], [-6.19, 2.96, 23.6], [-4.13, 7.53, 23.6], [-4.13, 5.94, 25.67], [-6.19, 4.33, 25.67], [-6.2, 3.03, 27.79], [-4.14, 7.6, 27.74], [-4.13, 5.58, 29.34], [-6.23, 4.24, 29.93], [-10.33, 8.5, 7.55], [-0.0, 1.47, 6.78], [0.0, 0.03, 9.01], [2.06, 4.35, 9.21], [-10.32, 8.87, 11.25], [0.0, 1.56, 11.18], [0.0, 0.0, 13.28], [2.06, 4.33, 13.28], [2.06, 2.96, 15.35], [-0.0, 1.6, 15.35], [0.0, 0.0, 17.41], [2.06, 4.33, 17.41], [2.06, 2.96, 19.48], [-0.0, 1.6, 19.48], [0.0, 0.0, 21.54], [2.06, 4.33, 21.54], [2.06, 2.96, 23.6], [-0.0, 1.6, 23.6], [0.01, 0.03, 25.72], [2.07, 4.34, 25.62], [-10.27, 8.91, 27.67], [0.03, 1.63, 27.8], [-8.22, 11.8, 29.81], [2.14, 4.16, 29.79], [-2.07, 2.57, 7.55], [-0.0, 7.4, 6.78], [0.0, 5.96, 9.01], [-2.07, 4.35, 9.21], [-2.06, 2.94, 11.25], [0.0, 7.49, 11.18], [0.0, 5.93, 13.28], [-2.06, 4.33, 13.28], [-2.06, 2.96, 15.35], [0.0, 7.53, 15.35], [0.0, 5.93, 17.41], [-2.06, 4.33, 17.41], [-2.06, 2.96, 19.48], [0.0, 7.53, 19.48], [0.0, 5.93, 21.54], [-2.06, 4.33, 21.54], [-2.06, 2.96, 23.6], [0.0, 7.53, 23.6], [-0.0, 5.94, 25.67], [-2.07, 4.33, 25.64], [-2.02, 3.01, 27.74], [0.01, 7.58, 27.75], [0.02, 5.5, 29.3], [-2.07, 4.15, 29.94], [0.68, 3.83, 49.12], [0.52, 0.79, 49.12], [1.29, 7.25, 49.22], [-1.24, 2.51, 49.17], [-9.94, 8.04, 49.17], [-10.26, 7.81, 46.79], [-0.92, 2.74, 46.79], [2.67, 5.28, 46.8], [0.13, 0.55, 46.79], [1.08, 4.07, 46.79], [0.74, 3.83, 44.44], [0.47, 0.79, 44.44], [1.29, 7.26, 44.45], [-1.28, 2.59, 44.44], [-9.9, 7.97, 44.44], [-10.27, 7.79, 42.1], [-0.91, 2.77, 42.1], [2.67, 5.28, 42.1], [0.1, 0.61, 42.1], [1.11, 4.02, 42.1], [0.74, 3.83, 39.76], [0.47, 0.79, 39.76], [1.29, 7.26, 39.76], [-1.28, 2.59, 39.75], [-9.9, 7.97, 39.76], [-10.27, 7.79, 37.41], [-0.91, 2.77, 37.41], [2.67, 5.28, 37.41], [0.1, 0.61, 37.41], [1.11, 4.02, 37.41], [0.73, 3.87, 35.11], [0.49, 0.8, 35.1], [1.31, 7.21, 35.04], [-1.18, 2.44, 34.96], [-9.88, 7.96, 34.88], [-10.37, 8.02, 32.41], [-0.96, 2.87, 32.61], [2.53, 5.38, 32.51], [-0.01, 0.62, 31.9], [0.98, 4.21, 32.9], [-2.07, 7.79, 49.12], [-2.23, 4.74, 49.12], [-5.59, 5.28, 49.22], [-4.0, 6.46, 49.17], [-0.31, 6.07, 49.17], [-0.63, 5.84, 46.79], [-3.67, 6.69, 46.79], [-4.21, 3.3, 46.8], [-2.62, 4.51, 46.79], [-1.68, 8.03, 46.79], [-2.01, 7.79, 44.44], [-2.29, 4.74, 44.44], [-5.59, 5.28, 44.45], [-4.03, 6.54, 44.44], [-0.26, 5.99, 44.44], [-0.63, 5.81, 42.1], [-3.66, 6.72, 42.1], [-4.21, 3.3, 42.1], [-2.66, 4.57, 42.1], [-1.64, 7.97, 42.1], [-2.01, 7.79, 39.76], [-2.29, 4.74, 39.76], [-5.59, 5.28, 39.76], [-4.03, 6.54, 39.75], [-0.26, 5.99, 39.76], [-0.63, 5.81, 37.41], [-3.66, 6.72, 37.41], [-4.21, 3.3, 37.41], [-2.66, 4.57, 37.41], [-1.64, 7.97, 37.41], [-2.0, 7.79, 35.11], [-2.31, 4.69, 35.12], [-5.62, 5.31, 35.01], [-4.01, 6.48, 35.12], [-0.31, 6.05, 35.15], [-0.76, 5.78, 32.88], [-3.59, 6.64, 32.85], [-4.23, 3.22, 32.72], [-2.7, 4.5, 32.84], [-1.64, 7.88, 32.78], [-8.95, 5.81, 49.12], [-4.98, 8.69, 49.12], [-8.34, 9.23, 49.22], [-6.75, 10.41, 49.17], [-7.19, 4.09, 49.17], [-7.51, 3.86, 46.79], [-6.42, 10.65, 46.79], [-6.96, 7.25, 46.8], [-5.37, 8.46, 46.79], [-8.56, 6.05, 46.79], [-8.89, 5.81, 44.44], [-5.04, 8.7, 44.44], [-8.34, 9.23, 44.45], [-6.78, 10.49, 44.44], [-7.14, 4.02, 44.44], [-7.52, 3.83, 42.1], [-6.42, 10.67, 42.1], [-6.97, 7.26, 42.1], [-5.41, 8.52, 42.1], [-8.52, 5.99, 42.1], [-8.89, 5.81, 39.76], [-5.04, 8.7, 39.76], [-8.34, 9.23, 39.76], [-6.78, 10.49, 39.75], [-7.14, 4.02, 39.76], [-7.52, 3.83, 37.41], [-6.42, 10.67, 37.41], [-6.97, 7.26, 37.41], [-5.41, 8.52, 37.41], [-8.52, 5.99, 37.41], [-8.89, 5.84, 35.13], [-5.03, 8.65, 35.07], [-8.34, 9.24, 34.88], [-6.8, 10.52, 34.9], [-7.25, 4.15, 34.92], [-7.38, 3.59, 32.62], [-6.21, 10.64, 32.65], [-6.86, 7.44, 32.28], [-5.21, 8.39, 32.78], [-8.57, 6.44, 31.84]], "relaxed_positions_A": [[-6.2, 8.5, 7.55], [-8.26, 7.4, 6.78], [-8.26, 5.96, 9.01], [-6.19, 10.27, 9.21], [-6.19, 8.87, 11.25], [-8.26, 7.49, 11.18], [-8.26, 5.93, 13.28], [-6.19, 10.26, 13.28], [-6.19, 8.89, 15.35], [-8.26, 7.53, 15.35], [-8.26, 5.93, 17.41], [-6.19, 10.26, 17.41], [-6.19, 8.89, 19.48], [-8.26, 7.53, 19.48], [-8.26, 5.93, 21.54], [-6.19, 10.26, 21.54], [-6.19, 8.89, 23.6], [-8.26, 7.53, 23.6], [-8.25, 5.93, 25.7], [-6.2, 10.25, 25.65], [-6.26, 8.93, 27.73], [-8.26, 7.48, 27.8], [-8.36, 5.74, 29.79], [-6.25, 10.04, 29.87], [-2.07, 8.5, 7.55], [-4.13, 7.4, 6.78], [-4.13, 5.96, 9.01], [-6.19, 4.35, 9.21], [-2.06, 8.87, 11.25], [-4.13, 7.49, 11.18], [-4.13, 5.93, 13.28], [-6.19, 4.33, 13.28], [-6.19, 2.96, 15.35], [-4.13, 7.53, 15.35], [-4.13, 5.93, 17.41], [-6.19, 4.33, 17.41], [-6.19, 2.96, 19.48], [-4.13, 7.53, 19.48], [-4.13, 5.93, 21.54], [-6.19, 4.33, 21.54], [-6.19, 2.96, 23.6], [-4.13, 7.53, 23.6], [-4.12, 5.95, 25.68], [-6.18, 4.33, 25.68], [-6.18, 3.04, 27.8], [-4.13, 7.61, 27.75], [-4.09, 5.59, 29.33], [-6.19, 4.25, 29.94], [-10.33, 8.5, 7.55], [-0.0, 1.47, 6.78], [0.0, 0.03, 9.01], [2.06, 4.35, 9.21], [-10.32, 8.87, 11.25], [0.0, 1.56, 11.18], [0.0, 0.0, 13.28], [2.06, 4.33, 13.28], [2.06, 2.96, 15.35], [0.0, 1.6, 15.35], [0.0, 0.0, 17.41], [2.06, 4.33, 17.41], [2.06, 2.96, 19.48], [0.0, 1.6, 19.48], [0.0, 0.0, 21.54], [2.06, 4.33, 21.54], [2.06, 2.96, 23.6], [0.0, 1.6, 23.6], [0.01, 0.02, 25.7], [2.07, 4.34, 25.63], [-10.26, 8.91, 27.66], [0.05, 1.61, 27.79], [-8.2, 11.76, 29.79], [2.15, 4.14, 29.8], [-2.07, 2.57, 7.55], [-0.0, 7.4, 6.78], [0.0, 5.96, 9.01], [-2.07, 4.35, 9.21], [-2.06, 2.94, 11.25], [0.0, 7.49, 11.18], [0.0, 5.93, 13.28], [-2.06, 4.33, 13.28], [-2.06, 2.96, 15.35], [0.0, 7.53, 15.35], [0.0, 5.93, 17.41], [-2.06, 4.33, 17.41], [-2.06, 2.96, 19.48], [0.0, 7.53, 19.48], [0.0, 5.93, 21.54], [-2.06, 4.33, 21.54], [-2.06, 2.96, 23.6], [0.0, 7.53, 23.6], [0.0, 5.95, 25.67], [-2.06, 4.33, 25.65], [-1.99, 2.99, 27.72], [0.02, 7.59, 27.75], [0.05, 5.52, 29.29], [-2.04, 4.14, 29.9], [0.67, 3.83, 49.12], [0.51, 0.79, 49.13], [1.28, 7.25, 49.23], [-1.26, 2.51, 49.17], [-9.95, 8.04, 49.17], [-10.28, 7.81, 46.8], [-0.93, 2.74, 46.8], [2.66, 5.28, 46.8], [0.12, 0.55, 46.79], [1.06, 4.07, 46.79], [0.73, 3.83, 44.45], [0.45, 0.79, 44.45], [1.28, 7.26, 44.45], [-1.29, 2.59, 44.45], [-9.91, 7.97, 44.45], [-10.28, 7.79, 42.1], [-0.92, 2.77, 42.1], [2.65, 5.28, 42.11], [0.08, 0.61, 42.1], [1.1, 4.01, 42.1], [0.73, 3.83, 39.76], [0.45, 0.79, 39.76], [1.28, 7.26, 39.76], [-1.29, 2.59, 39.76], [-9.91, 7.97, 39.76], [-10.28, 7.79, 37.42], [-0.92, 2.77, 37.42], [2.65, 5.28, 37.42], [0.08, 0.61, 37.41], [1.1, 4.01, 37.41], [0.72, 3.86, 35.11], [0.47, 0.81, 35.06], [1.3, 7.21, 35.05], [-1.2, 2.43, 34.98], [-9.87, 7.96, 34.92], [-10.38, 8.02, 32.34], [-0.98, 2.86, 32.58], [2.54, 5.37, 32.52], [0.01, 0.59, 31.92], [0.98, 4.21, 32.93], [-2.08, 7.79, 49.12], [-2.25, 4.74, 49.13], [-5.6, 5.27, 49.23], [-4.01, 6.46, 49.17], [-0.32, 6.07, 49.17], [-0.64, 5.84, 46.8], [-3.68, 6.69, 46.8], [-4.22, 3.3, 46.8], [-2.63, 4.51, 46.79], [-1.69, 8.03, 46.79], [-2.02, 7.79, 44.45], [-2.3, 4.74, 44.45], [-5.6, 5.28, 44.45], [-4.05, 6.54, 44.45], [-0.28, 5.99, 44.45], [-0.65, 5.81, 42.1], [-3.68, 6.72, 42.1], [-4.23, 3.3, 42.11], [-2.67, 4.56, 42.1], [-1.65, 7.97, 42.1], [-2.02, 7.79, 39.76], [-2.3, 4.74, 39.76], [-5.6, 5.28, 39.76], [-4.05, 6.54, 39.76], [-0.28, 5.99, 39.76], [-0.65, 5.81, 37.42], [-3.68, 6.72, 37.42], [-4.23, 3.3, 37.42], [-2.67, 4.56, 37.41], [-1.65, 7.97, 37.41], [-2.02, 7.79, 35.1], [-2.32, 4.69, 35.12], [-5.64, 5.31, 35.02], [-4.04, 6.48, 35.15], [-0.32, 6.05, 35.16], [-0.78, 5.77, 32.86], [-3.63, 6.63, 32.84], [-4.28, 3.21, 32.76], [-2.75, 4.48, 32.9], [-1.68, 7.86, 32.8], [-8.96, 5.81, 49.12], [-5.0, 8.69, 49.13], [-8.36, 9.23, 49.23], [-6.76, 10.41, 49.17], [-7.2, 4.09, 49.17], [-7.52, 3.86, 46.8], [-6.44, 10.65, 46.8], [-6.98, 7.25, 46.8], [-5.39, 8.46, 46.79], [-8.57, 6.05, 46.79], [-8.9, 5.81, 44.45], [-5.05, 8.7, 44.45], [-8.36, 9.23, 44.45], [-6.8, 10.49, 44.45], [-7.16, 4.01, 44.45], [-7.53, 3.83, 42.1], [-6.43, 10.67, 42.1], [-6.98, 7.26, 42.11], [-5.42, 8.52, 42.1], [-8.53, 5.99, 42.1], [-8.9, 5.81, 39.76], [-5.05, 8.7, 39.76], [-8.36, 9.23, 39.76], [-6.8, 10.49, 39.76], [-7.16, 4.01, 39.76], [-7.53, 3.83, 37.42], [-6.43, 10.67, 37.42], [-6.98, 7.26, 37.42], [-5.42, 8.52, 37.41], [-8.53, 5.99, 37.41], [-8.89, 5.84, 35.1], [-5.05, 8.66, 35.07], [-8.35, 9.24, 34.9], [-6.82, 10.53, 34.93], [-7.26, 4.16, 34.92], [-7.43, 3.58, 32.58], [-6.25, 10.65, 32.64], [-6.91, 7.43, 32.3], [-5.26, 8.38, 32.83], [-8.6, 6.42, 31.84]], "largest_force_eV_per_A": 0.021}, "run_times": ["structure search with the learned potential PET-MAD and D3 (216 atoms): 462 s on 16 vCPUs (AMD EPYC).", "r²SCAN+rVV10 potentials and edges of a bulk crystal in our DFT code, 2 runs (4 to 5 atoms): 4 to 6 s each on 16 vCPUs (AMD EPYC).", "HSE06 band edges of a bulk crystal in our DFT code, 2 runs (4 to 5 atoms): 7 s each on 16 vCPUs (AMD EPYC).", "r²SCAN+rVV10 relaxation of a slab in our DFT code, 5 runs (96 to 216 atoms): 77 to 816 s each on 16 vCPUs (AMD EPYC).", "r²SCAN+rVV10 single point of a slab in our DFT code, 5 runs (96 to 216 atoms): 125 to 802 s each on 16 vCPUs (AMD EPYC, Intel Xeon)."]}